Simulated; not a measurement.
{"series": "Core-level shifts of the host's atoms around a guest on a site of Ge next to C on a site of Ge in germanium", "what_changes": "the guest and the charge, and with them at times the shape or the kind of site", "about": "These values are gathered from the members' own records, and the series may have further members that aren't given here. A pair of members is compared in the methods that have both. The methods disagree on it if two put it in opposite orders, each by more than any stated margin, and it's otherwise too close to tell if one is within that margin. Signs are counted likewise. A percentage is null where the mean size is within the margin. Agreement between methods doesn't show that they're right.", "quantities": [{"quantity": "the Ge 2p shift of the defect's own Ge, or else of the one whose bonds it changes most, or if our count of bonds finds none, of the one within 5.5 Å that has the largest initial-state shift, against its own site in the perfect crystal (or, if it's on none, the mean of the sites), in eV", "methods_and_checks": ["Each is a ΔSCF shift in VASP, with a whole core hole, on r²SCAN's structure in a cell of 216 sites, and is positive for a higher binding energy. A small v is a vacancy. This method missed its lab check: r²SCAN's shifts of hosts' atoms were a mean 56% off those measured for the same bonds at surfaces, at interfaces and in films, mostly too large at charged defects and too small at neutral ones, and its shifts of guests were 89% off. That of Si–H in silicon had the wrong sign, and no metal's line was checked. With one k-point, atoms that should be alike beside a deep defect in silicon can differ in their places and shifts, and the most shifted of them is the one given. This host's narrow gap probably gives it the same error."], "members": [{"member": "Al_Ge–C_Ge(-1)", "note": "The Ge is on or near a site of its own, 2.5 Å from the nearest part of the defect, and has 3 Ge at 2.44 to 2.47 Å and 1 Al at 2.50 Å.", "r²SCAN": -0.58, "HSE06": -0.59, "PBEsol": -0.53}, {"member": "As_Ge–C_Ge(-1)", "note": "The Ge is on or near a site of its own, 1.9 Å from the nearest part of the defect, and has 1 C at 1.95 Å and 3 Ge at 2.44 to 2.51 Å.", "r²SCAN": -0.13, "HSE06": -0.14, "PBEsol": -0.09}, {"member": "Bi_Ge–C_Ge(+1)", "note": "The Ge is on or near a site of its own, 2.1 Å from the nearest part of the defect, and has 1 C at 2.08 Å and 3 Ge at 2.48 to 2.50 Å.", "r²SCAN": 0.54, "HSE06": 0.56}, {"member": "Bi_Ge–C_Ge(-1)", "note": "The Ge is on or near a site of its own, 2.0 Å from the nearest part of the defect, and has 1 C at 1.98 Å and 3 Ge at 2.43 to 2.52 Å.", "r²SCAN": -0.01, "HSE06": -0.03, "PBEsol": 0.02}], "agreement": {"margin": 0.1, "all methods": {"on_each_member's_sign": {"agree": 2, "disagree": 0, "too_close_to_tell": 2}, "on_each_pair's_order": {"agree": 6, "disagree": 0}}, "HSE06 against r²SCAN": {"on_each_member's_sign": {"agree": 3, "disagree": 0, "too_close_to_tell": 1}, "on_each_pair's_order": {"agree": 6, "disagree": 0}, "mean_difference": -0.005, "mean_absolute_difference_as_percent_of_the_mean_size": 4.8, "mean_absolute_difference_in_changes_between_members_as_percent_of_their_mean_size": 3.4}, "PBEsol against r²SCAN": {"on_each_member's_sign": {"agree": 1, "disagree": 0, "too_close_to_tell": 2}, "on_each_pair's_order": {"agree": 3, "disagree": 0}, "mean_difference": 0.04, "mean_absolute_difference_as_percent_of_the_mean_size": 16.7, "mean_absolute_difference_in_changes_between_members_as_percent_of_their_mean_size": 3.5}}}]}